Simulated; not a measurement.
{"subject": "Segregation of Hf to the Σ7 (321)[-111] symmetric tilt boundary of Mo (bcc)", "series": ["Guests at the Σ7 (321)[-111] symmetric tilt boundary of Mo (bcc), in which the guest changes", "Hf at the grain boundaries of Mo (bcc), in which the boundary changes", "Hf at the Σ7 (321)[-111] symmetric tilt boundary of bcc metals, in which the host changes"], "method": "Plane-wave PAW r²SCAN, at a cutoff of 450 eV, with no spin–orbit coupling, zero-point energy or entropy. The periodic cell has 150 sites and one guest for every 0.93 nm² of the boundary, 9.3 Å from its images. Its size is fixed, and its second boundary, whose atoms are held, is 12.9 Å away. The learned potential PET-MAD proposed forms at the boundary from 24 starts. r²SCAN relaxed 7 of those forms, mostly the likeliest to be lowest. The perfect crystal, in a cell of 128 sites, was searched likewise. The starts had the guest both on sites and in holes, and an atom that it replaces goes to the perfect crystal. A guest beside a vacancy wasn't tried, and a large one may lie lower there. Relaxations ran to 0.015 eV/Å, looser than the program's default, on 4 k-points with a Gaussian smearing of 0.25 eV. Each energy is a single point on 26 k-points, at a smearing of 0.15 eV, with a search for lower electronic states, extrapolated to no smearing. In those the program solves a few k-points and interpolates to the rest, which isn't its default, and the search's trials take a coarser mesh. The other cells' meshes are about as dense. The other methods are such single points on r²SCAN's lowest structures, scaled to their own volume of Mo: PBEsol (300 eV, lengths × 0.9932) and RPBE (300 eV, lengths × 1.008). Neighbours are an element's atoms up to 1.25 times as far as its nearest. A segregation energy is a form's energy less that of the guest's lowest form in the perfect crystal, so a negative one means that the boundary binds it. Whether the guest would dissolve or precipitate isn't tested.", "known_errors": "In our tests on 14 cases in metals, twice the area moved the lowest segregation energy by 0.04 eV on average (6% of the mean size, and at most 0.20 eV), and the change in the work of separation by 0.05 eV on average (5% of the mean size, and at most 0.39 eV). Harder searches on other potentials found a form over 0.05 eV lower, in the bulk or at the boundary, in none of 40 random cases, and on the faces in 1 of 40.", "lab_check": "This sort missed its lab check, of segregation energies in metals. Differences between guests' enthalpies in one metal were off by 0.43 eV, or 139% of their measured size. The median of three of our higher-energy boundaries stood for a polycrystal. Ours is the lowest site's energy at 0 K, while a measurement is made hot, and averages over many sites.", "clean_boundary": {"method": "r²SCAN", "crystal": "bcc", "sigma": 7, "disorientation_deg": 38.21, "energy_J_m2": 1.988, "excess_volume_A": 0.24, "work_of_separation_J_m2": 4.53, "roomiest_hole_radius_A": 2.08, "roomiest_hole_radius_in_the_bulk_A": 1.76, "repeat_in_coincidence_cells": 1, "found_by": "A search of 2,444 trials on interatomic potentials, ranked by the learned PET-MAD, varied the grains' slide, the boundary's number of atoms and its repeat, at the crystal's composition. r²SCAN relaxed the lowest candidates, and this is the lowest of those that ended soundly, or the simplest that ties with it."}, "in_the_perfect_crystal": [{"form": "in place of Mo", "r²SCAN": {"site_without_the_guest": {"neighbours": "14 Mo at a mean 2.91 Å", "Voronoi_volume_A3": 15.6}, "guest_to_neighbours_A": {"Mo": [2.78, 2.78, 2.78, 2.78, 2.78, 2.78, 2.78, 2.78, 3.16, 3.16, 3.16, 3.16, 3.16, 3.16]}, "guest_Voronoi_volume_A3": 16.3, "largest_move_of_the_host_A": 0.05, "guest_Bader_charge_e": 1.18}}], "at_the_boundary": [{"form": "in place of Mo, 0.9 Å from the plane (the roomiest site)", "such_places_per_nm2": 5.38, "r²SCAN": {"site_without_the_guest": {"neighbours": "12 Mo at a mean 2.96 Å", "Voronoi_volume_A3": 18.0}, "guest_to_neighbours_A": {"Mo": [2.79, 2.82, 2.86, 2.86, 2.92, 3.06, 3.09, 3.12, 3.21, 3.24, 3.26, 3.38, 3.43, 3.47]}, "guest_Voronoi_volume_A3": 19.4, "largest_move_of_the_host_A": 0.23, "guest_Bader_charge_e": 1.28, "segregation_energy_eV": -0.72}}, {"form": "in place of Mo, 2.3 Å from the plane", "such_places_per_nm2": 5.38, "r²SCAN": {"site_without_the_guest": {"neighbours": "12 Mo at a mean 2.91 Å", "Voronoi_volume_A3": 17.1}, "guest_to_neighbours_A": {"Mo": [2.72, 2.76, 2.8, 2.8, 2.85, 2.95, 3.0, 3.02, 3.13, 3.22, 3.31, 3.34, 3.35]}, "guest_Voronoi_volume_A3": 18.4, "largest_move_of_the_host_A": 0.19, "guest_Bader_charge_e": 1.23, "segregation_energy_eV": -0.29}}, {"form": "in place of Mo, 0.8 Å from the plane", "such_places_per_nm2": 5.38, "r²SCAN": {"site_without_the_guest": {"neighbours": "13 Mo at a mean 2.92 Å", "Voronoi_volume_A3": 16.4}, "guest_to_neighbours_A": {"Mo": [2.77, 2.8, 2.84, 2.84, 2.85, 2.88, 2.88, 2.9, 3.12, 3.14, 3.17, 3.18, 3.32]}, "guest_Voronoi_volume_A3": 17.7, "largest_move_of_the_host_A": 0.17, "guest_Bader_charge_e": 1.16, "segregation_energy_eV": -0.09}}, {"form": "in place of Mo, 3.6 Å from the plane", "such_places_per_nm2": 5.38, "r²SCAN": {"site_without_the_guest": {"neighbours": "14 Mo at a mean 2.92 Å", "Voronoi_volume_A3": 15.8}, "guest_to_neighbours_A": {"Mo": [2.7, 2.72, 2.78, 2.78, 2.8, 2.82, 2.82, 2.96, 3.09, 3.1, 3.17, 3.18, 3.21, 3.26]}, "guest_Voronoi_volume_A3": 16.6, "largest_move_of_the_host_A": 0.11, "guest_Bader_charge_e": 1.19, "segregation_energy_eV": 0.04}}, {"form": "in place of Mo, 2.0 Å from the plane", "such_places_per_nm2": 5.38, "r²SCAN": {"site_without_the_guest": {"neighbours": "13 Mo at a mean 2.88 Å", "Voronoi_volume_A3": 15.7}, "guest_to_neighbours_A": {"Mo": [2.72, 2.76, 2.78, 2.79, 2.81, 2.82, 2.84, 2.86, 3.05, 3.12, 3.14, 3.18, 3.26]}, "guest_Voronoi_volume_A3": 16.8, "largest_move_of_the_host_A": 0.13, "guest_Bader_charge_e": 1.17, "segregation_energy_eV": 0.11}}, {"form": "in place of Mo, 3.3 Å from the plane", "such_places_per_nm2": 5.38, "r²SCAN": {"site_without_the_guest": {"neighbours": "14 Mo at a mean 2.90 Å", "Voronoi_volume_A3": 15.6}, "guest_to_neighbours_A": {"Mo": [2.74, 2.77, 2.77, 2.78, 2.78, 2.79, 2.81, 2.81, 3.11, 3.14, 3.15, 3.15, 3.15, 3.2]}, "guest_Voronoi_volume_A3": 16.3, "largest_move_of_the_host_A": 0.09, "guest_Bader_charge_e": 1.19, "segregation_energy_eV": 0.12}}, {"form": "in place of Mo, 0.5 Å from the plane (the tightest site)", "such_places_per_nm2": 5.38, "r²SCAN": {"site_without_the_guest": {"neighbours": "11 Mo at a mean 2.80 Å", "Voronoi_volume_A3": 15.5}, "guest_to_neighbours_A": {"Mo": [2.56, 2.67, 2.78, 2.78, 2.79, 2.79, 2.87, 2.92, 3.08, 3.08, 3.13]}, "guest_Voronoi_volume_A3": 16.7, "largest_move_of_the_host_A": 0.16, "guest_Bader_charge_e": 1.02, "segregation_energy_eV": 0.43}}], "lowest_form": {"segregation_energy_eV": {"r²SCAN": -0.72, "PBEsol": -0.71, "RPBE": -0.71}, "agreement": "The methods agree on the sign. In r²SCAN, PBEsol and RPBE the boundary binds the guest. They span 0.01 eV, or 1% of the largest."}, "cohesion": {"method": "The cell is parted at the weakest cut that was found for the clean boundary (others may be as weak) by 13 Å of vacuum, with a dipole correction, and relaxed. The change in the work of separation is the guest's energy on the faces less that in its lowest form at the boundary (Rice and Wang's measure), so a positive one strengthens it and a negative one embrittles it. This is ideal brittle parting, with no plasticity, and it matters only as far as the guest gathers there. r²SCAN relaxed 3 of the potential's forms on the faces.", "lab_check": "This sort passed its lab check, of the sign of a guest's effect on cohesion in metals. Most of those measurements are loose, and the size of the change is unchecked.", "with_the_guest_in_its_lowest_form_on_or_just_under_either_face": {"form": "in place of Mo, 0.3 Å beyond the outermost plane of a face", "r²SCAN": {"site_without_the_guest": {"neighbours": "8 Mo at a mean 2.80 Å"}, "guest_to_neighbours_A": {"Mo": [2.78, 2.78, 2.8, 2.86, 2.87, 3.09, 3.18, 3.2]}, "largest_move_of_the_host_A": 0.11, "guest_Bader_charge_e": 0.87, "change_in_work_function_eV": -0.17, "segregation_energy_eV": -0.59}, "change_in_work_of_separation_eV_per_guest": {"r²SCAN": 0.13, "PBEsol": 0.05, "RPBE": 0.15}, "at_this_coverage": {"r²SCAN": {"J_m2": 0.02, "percent_of_the_clean_work": 0.5}}, "agreement": "In r²SCAN and RPBE it raises the work of separation of the boundary. In PBEsol the value is within 0.05 eV of zero. They span 0.10 eV, or 67% of the largest."}, "with_the_guest_left_where_that_cut_finds_it": {"form": "in place of Mo, 0.4 Å beneath the outermost plane of a face, though open to the vacuum", "r²SCAN": {"site_without_the_guest": {"neighbours": "10 Mo at a mean 2.85 Å"}, "guest_off_that_site_A": 0.31, "guest_to_neighbours_A": {"Mo": [2.79, 2.79, 2.83, 2.84, 2.87, 2.93, 3.12, 3.12, 3.23, 3.29]}, "largest_move_of_the_host_A": 0.11, "guest_Bader_charge_e": 1.09, "change_in_work_function_eV": -0.04, "segregation_energy_eV": -0.58}, "change_in_work_of_separation_eV_per_guest": {"r²SCAN": 0.14, "PBEsol": 0.1, "RPBE": 0.15}, "at_this_coverage": {"r²SCAN": {"J_m2": 0.02, "percent_of_the_clean_work": 0.5}}, "agreement": "The methods agree on the sign. In r²SCAN, PBEsol and RPBE it raises the work of this parting, which isn't the easiest. They span 0.05 eV, or 33% of the largest."}}, "structure": {"about": "The lowest form at the boundary, relaxed in r²SCAN, in Å, from the guest outwards. The boundary is normal to z.", "cell": [[7.276, 6.806, 0.0], [-6.367, 6.806, 0.0], [0.0, 0.0, 25.746]], "atoms": "Hf 0.00 0.00 0.00; Mo -0.97 2.61 -0.12; Mo -2.81 -0.04 0.16; Mo 2.85 -0.07 0.18; Mo 0.94 -2.24 -1.52; Mo 0.91 -2.42 1.35; Mo 0.92 1.91 2.21; Mo 1.78 2.52 -0.13; Mo -0.92 -0.48 2.94; Mo -1.81 -2.18 -1.50; Mo -0.92 -0.24 -3.09; Mo -1.81 -2.36 1.33; Mo 0.87 2.16 -2.45; Mo -1.81 1.91 2.20; Mo 1.80 -0.47 2.93; Mo 1.80 -0.24 -3.08; Mo -1.85 2.15 -2.43; Mo -0.05 -4.37 -0.15; Mo -3.67 2.47 -0.14; Mo 3.65 -2.15 -1.48; Mo 3.63 -2.37 1.36; Mo 0.01 4.45 1.37; Mo 3.64 1.91 2.20; Mo -3.65 -0.48 2.94; Mo -3.65 -0.23 -3.08; Mo -0.01 -2.63 -4.03; Mo 0.01 -2.92 3.84; Mo 3.59 2.17 -2.46; Mo 0.01 1.44 4.68; Mo 0.02 4.67 -1.48; Mo -2.77 -4.32 -0.14; Mo -0.02 1.73 -4.86; Mo -4.53 -2.15 -1.48; Mo -4.54 -2.38 1.36; Mo -0.96 -4.64 -2.47; Mo -4.55 1.92 2.20; Mo -5.42 -0.07 0.22; Mo 4.54 -0.47 2.95; Mo -0.91 -4.90 2.20; Mo 5.47 -0.07 0.19; Mo 4.53 -0.23 -3.07; Mo 2.73 -2.63 -4.02; Mo -2.75 -2.62 -4.02; Mo -2.72 -2.92 3.84; Mo 1.78 -4.63 -2.46; Mo -0.90 3.89 3.85; Mo 2.74 -2.92 3.85; Mo -2.72 1.44 4.68; Mo 2.74 1.44 4.68; Mo 0.91 -0.98 5.49; Mo 1.83 3.88 3.84; Mo 0.89 -0.68 -5.67; Mo 2.71 1.73 -4.87; Mo -2.74 1.73 -4.86; Mo -1.82 -0.99 5.49; Mo -0.92 4.19 -4.01; Mo -1.84 -0.68 -5.66; Mo 1.80 4.19 -4.01; Mo 3.64 -0.98 5.50; Mo 3.62 -0.68 -5.67; Mo -6.37 -0.47 2.94; Mo -6.38 -0.22 -3.07; Mo 0.89 -5.08 -4.87; Mo 0.92 -5.36 4.68; Mo -4.55 -0.98 5.50; Mo 0.91 3.37 6.35; Mo -0.91 -3.43 6.35; Mo -1.84 -5.08 -4.87; Mo -0.93 -3.10 -6.53; Mo -4.57 -0.68 -5.67; Mo -0.90 0.94 7.22; Mo 5.47 1.44 4.68; Mo -1.82 3.37 6.36; Mo 1.82 -3.43 6.35; Mo 1.80 -3.11 -6.53; Mo 1.82 0.94 7.22; Mo -0.93 1.26 -7.38; Mo 0.89 3.70 -6.53; Mo 1.80 1.27 -7.38; Mo -1.84 3.70 -6.53; Mo 0.00 5.82 5.50; Mo 3.64 3.37 6.35; Mo -3.66 -3.10 -6.53; Mo -3.63 0.93 7.22; Mo 0.00 -1.48 8.00; Mo -0.03 -1.15 -8.21; Mo -3.66 1.26 -7.38; Mo -0.02 6.13 -5.66; Mo 2.72 -1.48 8.00; Mo -2.73 -1.48 8.00; Mo 4.55 0.94 7.22; Mo 2.70 -1.15 -8.21; Mo -2.76 -1.15 -8.21; Mo 4.53 1.26 -7.39; Mo -0.02 -5.54 -7.38; Mo 0.00 -5.87 7.22; Mo -0.01 2.85 8.86; Mo -0.03 3.22 -9.04; Mo -0.91 5.33 8.00; Mo 2.72 2.85 8.86; Mo -2.74 2.85 8.86; Mo 0.90 -3.95 8.86; Mo 0.88 -3.59 -9.04; Mo 1.82 5.33 8.00; Mo -1.83 -3.95 8.86; Mo 0.89 0.47 9.83; Mo -1.85 -3.59 -9.04; Mo 5.43 -1.15 -8.20; Mo -5.49 -1.15 -8.20; Mo 2.70 3.22 -9.04; Mo -2.76 3.22 -9.04; Mo 0.90 0.79 -9.94; Mo -1.84 0.47 9.83; Mo -1.83 0.79 -9.94; Mo 3.62 0.47 9.83; Mo -0.88 -1.95 10.39; Mo 3.62 0.79 -9.94; Mo 1.85 -1.95 10.39; Mo -0.93 -1.59 -10.68; Mo -4.56 0.47 9.83; Mo 1.80 -1.59 -10.68; Mo -4.56 0.79 -9.94; Mo -3.61 -1.95 10.39; Mo -3.66 -1.59 -10.68; Mo 0.94 4.86 10.39; Mo 4.58 -1.95 10.39; Mo -0.92 -6.02 -9.94; Mo 4.53 -1.60 -10.68; Mo 6.35 0.47 9.83; Mo -0.96 2.43 11.43; Mo 1.77 2.43 11.43; Mo -0.93 2.72 -11.53; Mo 0.89 5.21 -10.68; Mo 1.80 2.72 -11.53; Mo -0.02 -4.08 -11.53; Mo -0.05 -4.37 11.43; Mo -3.68 2.43 11.43; Mo -3.66 2.72 -11.53; Mo 4.50 2.43 11.43; Mo -2.75 -4.08 -11.53; Mo -0.06 0.41 -12.63; Mo 0.92 -2.11 12.71; Mo 2.67 0.41 -12.63; Mo -2.79 0.41 -12.63; Mo -1.81 -2.11 12.71; Mo 3.65 -2.11 12.71; Mo 0.01 4.70 12.71; Mo -4.54 -2.11 12.71; Mo 5.40 0.41 -12.63; Mo -5.52 0.41 -12.63"}, "run_times": ["relaxations with the learned potential PET-MAD, which propose the guest's sites, 3 runs (128 to 150 atoms): 91 to 219 s each on 16 vCPUs (AMD EPYC).", "r²SCAN relaxation, 13 runs (128 to 150 atoms): 177 to 1,056 s each on 8 vCPUs (AMD EPYC, Intel Xeon).", "r²SCAN single point, with a search for lower electronic states, in the DFT code, 8 runs (128 to 150 atoms): 340 to 1,974 s each on 16 vCPUs (AMD EPYC, AMD EPYC 9755, Intel Xeon).", "r²SCAN single point, with a search for lower electronic states, in the DFT code, 3 runs (128 to 150 atoms): 34 to 144 s each on one H100.", "PBEsol stresses of the perfect crystal, for its lattice, in the DFT code (1 atoms): 5 s on 16 vCPUs (AMD EPYC).", "PBEsol single point, with a search for lower electronic states, in the DFT code, 4 runs (128 to 150 atoms): 22 to 38 s each on one H100.", "PBEsol single point, with a search for lower electronic states, in the DFT code (128 atoms): 144 s on 16 vCPUs (AMD EPYC).", "RPBE stresses of the perfect crystal, for its lattice, in the DFT code (1 atoms): 4 s on 16 vCPUs (AMD EPYC).", "RPBE single point, with a search for lower electronic states, in the DFT code, 4 runs (128 to 150 atoms): 16 to 40 s each on one H100.", "RPBE single point, with a search for lower electronic states, in the DFT code (128 atoms): 100 s on 16 vCPUs (AMD EPYC).", "r²SCAN single point, with a search for lower electronic states, in the DFT code, 2 runs (150 atoms): 36 to 58 s each on one H200.", "PBEsol single point, with a search for lower electronic states, in the DFT code, 2 runs (150 atoms): 22 to 25 s each on one H200.", "RPBE single point, with a search for lower electronic states, in the DFT code, 2 runs (150 atoms): 26 to 27 s each on one H200.", "r²SCAN relaxation (150 atoms): 15 s on one H200.", "r²SCAN relaxation, 4 runs (150 atoms): 22 to 24 s each on one H100."]}